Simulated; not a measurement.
{"property": "how strain changes a point defect's energies", "host": "monoclinic HfO2", "formula": "HfO2", "defect": "Nb on a site of Hf paired with Sn on a site of Hf", "symbol": "Nb_Hf–Sn_Hf", "method": "Plane-wave PAW DFT, in a supercell of 144 sites with one k-point away from Γ, Gaussian smearing of 0.01 eV and no symmetry, at 0 K and without vibrations, dispersion or spin–orbit coupling. Each charge starts from its own lowest site, structure and spin, which a search of many sites, rebonded shapes and random moves had found in r²SCAN and HSE06, without strain and with an older build. HSE06 relaxed the atoms to 0.005 eV/Å without strain, and to 0.01 at each strain of the series. DD-r²SCAN and r²SCAN each moved the atoms again, without strain. Each method has its own lattice and elastic constants, and its cutoff's middle is 510 eV in HSE06, 570 eV in DD-r²SCAN and 570 eV in r²SCAN. DD-r²SCAN is a dielectric-dependent global hybrid on r²SCAN, whose 22.0% of exact exchange is the inverse of r²SCAN's optical permittivity. Each relaxed cell was searched for lower electronic states, with an open shell's net spin held. A strained one starts from the unstrained structure and magnetic order, so another form may come lower under strain. Dipoles come from the stress less the perfect supercell's, averaged over the defect's own symmetry. Charged formation energies have Kumagai and Oba's correction, with r²SCAN's static permittivity and its slope in the strain. Their dipoles take the band edge's own slope, in place of the program's estimated offset.", "known_error": "Against measurements, and as a share of their mean size, HSE06 missed the volumes of 12 dopants in Si, Ge, GaAs and diamond by 20% on average, the pressure shifts of 16 levels in Si, Ge, GaAs and InP by 19%, and the traceless dipoles of 6 defects in Si and diamond by 26%, with every clear sign right. Most of those levels' shifts are largely the band's own. No other host was checked, and so no oxide or nitride.", "definitions": "Strain and stress are positive in tension. The conventional cell's a lies along x and its b in the plane of x and y, and tensors are listed as xx, yy, zz, yz, xz and xy. The elastic dipole is minus the formation energy's slope in the strain, with the atoms' chemical potentials fixed. The relaxation volume is that energy's slope in the pressure, where 1 Å³ is 6.24 meV/GPa. It's the crystal's change of volume at a fixed number of sites. An atom's listed neighbours are only its nearest, and may leave out bonds that are over about a tenth longer. A charged defect's values depend on where its electrons go, and have the Fermi level tied to the valence band's top unless they name the conduction band. Where a strain splits either edge, dipoles and slopes take its mean, while the series takes the highest valence state and the lowest conduction one. Under biaxial strain the crystal is a film on the named plane with a free face, and under uniaxial stress a bar along the named direction with free sides, both by linear elasticity. The values hold only for the printed form and its copies under the host's symmetry. Any form on an unlike site or along an unlike bond wasn't strained, though it can lie close in energy and have slopes of the other sign.", "notes": ["By the search it can also take the charge -3, at which it wasn't strained.", "All the methods share a supercell and k-point that needn't have the host's symmetry. Where an unpaired electron has nearly equal orbitals to choose from, that can pick one or turn the dipole."], "host_crystal": {"space_group": "P2_1/c", "a_b_c_Å": {"HSE06": [5.127, 5.174, 5.302], "DD-r²SCAN": [5.102, 5.164, 5.274], "r²SCAN": [5.113, 5.182, 5.295]}, "β_in_HSE06_degrees": 99.6, "volume_per_atom_Å3": {"HSE06": 11.56, "DD-r²SCAN": 11.42, "r²SCAN": 11.53}, "bulk_modulus_GPa": {"HSE06": 209, "DD-r²SCAN": 202, "r²SCAN": 195}, "elastic_constants_in_HSE06_GPa": {"C11": 358, "C12": 180, "C13": 107, "C15": 45, "C22": 421, "C23": 174, "C25": -9, "C33": 305, "C35": 2, "C44": 97, "C46": -11, "C55": 101, "C66": 141}, "band_gap_eV": {"HSE06": 5.72, "DD-r²SCAN": 6.59, "r²SCAN": 4.59}, "gap_under_pressure_meV_per_GPa": {"HSE06": 0.4, "DD-r²SCAN": 7.8, "r²SCAN": 5.4}, "dipole_to_add_per_unit_charge_for_the_conduction_band_in_HSE06_eV": [0.9, 1.7, -2.1, 0.0, -2.7, 0.0]}, "states": [{"charge": 1, "net_spin_μB": 0, "structure_in_HSE06": {"point_group_within_0.1_Å": "1", "in_words": "One Nb has 7 O at 1.92 to 2.28 Å, and lies on a site of Hf, which in the perfect crystal has 7 neighbours at a mean 2.15 Å. One Sn has 6 O at 2.01 to 2.18 Å, and lies on a site of Hf, which in the perfect crystal has 7 neighbours at a mean 2.15 Å.", "nearest_atoms_Å": ["Nb 0.19 -1.08 -1.36", "Sn -0.19 1.09 1.36", "O 1.35 0.29 -2.04", "O 1.80 -2.18 -1.04", "O -1.36 -0.16 -0.53", "O 1.51 2.12 1.60", "O -0.43 -2.53 -2.68", "O 0.87 -0.45 0.49", "O -0.91 2.38 -0.10", "O 0.54 0.34 3.17", "O -1.77 -0.05 2.18", "O -1.31 2.57 2.49", "O -0.89 -0.10 -2.99", "O -0.87 -2.68 -0.13"]}, "Bader_charges_and_volumes_in_HSE06": "Nb +2.95 e and 8.9 Å³; Sn +2.62 e and 9.8 Å³; the perfect host's Hf +2.77 e and 9.8 Å³; the perfect host's O -1.39 e and 12.5 Å³", "elastic_dipole_eV": {"HSE06": [-7.6, -6.0, 0.9, 0.0, 2.1, 1.5], "DD-r²SCAN": [-8.3, -6.5, -0.3, 0.1, 2.2, 1.5], "r²SCAN": [-6.6, -4.7, 0.5, -0.1, 1.9, 1.2]}, "relaxation_volume_Å3": {"HSE06": -2.9, "DD-r²SCAN": -3.6, "r²SCAN": -2.7}, "relaxation_volume_with_the_Fermi_level_at_the_conduction_band_Å3": {"HSE06": -2.8, "DD-r²SCAN": -2.3, "r²SCAN": -1.8}, "slopes_of_the_formation_energy": {"meV_per_%_of_biaxial_strain": {"(0 0 1)": {"HSE06": 152, "DD-r²SCAN": 151, "r²SCAN": 124}}, "meV_per_%_of_strain_under_uniaxial_stress": {"[1 0 0]": {"HSE06": 64, "DD-r²SCAN": 67, "r²SCAN": 58}}}}, {"charge": 0, "net_spin_μB": 1, "structure_in_HSE06": {"point_group_within_0.04_Å": "1", "in_words": "One Nb has 7 O at 1.98 to 2.27 Å, and lies on a site of Hf, which in the perfect crystal has 7 neighbours at a mean 2.15 Å. One Sn has 6 O at 2.03 to 2.21 Å and 1 O at 2.37 Å, and lies on a site of Hf, which in the perfect crystal has 7 neighbours at a mean 2.15 Å. The largest moments, in μB, are 0.76 on Nb.", "nearest_atoms_Å": ["Nb -0.22 -1.08 1.29", "Sn 0.22 1.08 -1.29", "O 0.94 0.35 0.56", "O 1.42 -2.25 1.59", "O 1.93 2.14 -1.01", "O 1.36 -0.43 -2.07", "O -0.45 2.46 -2.71", "O 0.49 -0.46 3.14", "O -1.79 0.00 2.25", "O -1.33 -0.06 -0.36", "O -0.85 -2.58 -0.12", "O -0.89 2.59 -0.12", "O -1.33 -2.65 2.49", "O -0.96 -0.03 -3.01"]}, "Bader_charges_and_volumes_in_HSE06": "Nb +2.57 e and 10.3 Å³; Sn +2.60 e and 9.8 Å³", "elastic_dipole_eV": {"HSE06": [-3.0, -4.1, -0.1, 0.2, -0.1, 0.1], "DD-r²SCAN": [-2.9, -4.3, 0.3, 0.2, -0.2, 0.1], "r²SCAN": [-1.8, -2.8, 1.1, 0.1, -0.4, -0.2]}, "relaxation_volume_Å3": {"HSE06": -1.3, "DD-r²SCAN": -1.0, "r²SCAN": -0.2}, "slopes_of_the_formation_energy": {"meV_per_%_of_biaxial_strain": {"(0 0 1)": {"HSE06": 70, "DD-r²SCAN": 73, "r²SCAN": 54}}, "meV_per_%_of_strain_under_uniaxial_stress": {"[1 0 0]": {"HSE06": 13, "DD-r²SCAN": 11, "r²SCAN": 5}}}}, {"charge": -2, "net_spin_μB": 1, "structure_in_HSE06": {"point_group_within_0.04_Å": "1", "in_words": "One Nb has 7 O at 1.95 to 2.28 Å, and lies on a site of Hf, which in the perfect crystal has 7 neighbours at a mean 2.15 Å. One Sn has 3 O at 2.14 to 2.25 Å and 3 O at 2.49 to 2.54 Å, and lies 0.15 Å from a site of Hf, which in the perfect crystal has 7 neighbours at a mean 2.15 Å. The host's other largest moves are O by 0.36 Å and O by 0.32 Å. The largest moments, in μB, are 0.76 on Nb.", "nearest_atoms_Å": ["Nb -1.18 0.21 -1.08", "Sn 1.17 -0.21 1.08", "O -0.74 0.76 0.74", "O 0.50 -0.91 -0.95", "O 0.04 1.68 -1.79", "O 0.12 -1.91 1.85", "O -1.80 -1.28 -2.50", "O -2.26 1.22 -2.71", "O -2.89 1.33 -0.11", "O -2.27 -1.39 0.11", "O 2.13 1.40 2.72", "O 3.04 -1.48 -0.02", "O 2.60 1.47 -0.19"]}, "Bader_charges_and_volumes_in_HSE06": "Nb +2.53 e and 10.3 Å³; Sn +1.57 e and 15.8 Å³", "elastic_dipole_eV": {"HSE06": [23.4, 14.3, 11.2, -0.9, 0.3, 1.2], "DD-r²SCAN": [25.5, 15.0, 13.8, -0.9, 0.4, 1.3], "r²SCAN": [23.7, 14.1, 12.1, -1.0, 0.4, 1.4]}, "relaxation_volume_Å3": {"HSE06": 12.6, "DD-r²SCAN": 14.8, "r²SCAN": 14.0}, "relaxation_volume_with_the_Fermi_level_at_the_conduction_band_Å3": {"HSE06": 12.5, "DD-r²SCAN": 12.3, "r²SCAN": 12.2}, "slopes_of_the_formation_energy": {"meV_per_%_of_biaxial_strain": {"(0 0 1)": {"HSE06": -273, "DD-r²SCAN": -272, "r²SCAN": -262}}, "meV_per_%_of_strain_under_uniaxial_stress": {"[1 0 0]": {"HSE06": -163, "DD-r²SCAN": -183, "r²SCAN": -169}}}}], "levels": [{"transition": "(+1/0)", "notes": ["These charges' lowest forms are different centres, on unlike sites, along unlike axes or with their parts exchanged. So this level and its shifts hold only if the defect can move from one to the other."], "above_the_valence_band_eV": {"HSE06": 3.78, "DD-r²SCAN": 4.18, "r²SCAN": 3.13}, "growth_of_its_distance_from_the_valence_band_meV_per_GPa": {"HSE06": 10, "DD-r²SCAN": 16, "r²SCAN": 15}, "growth_of_its_distance_from_the_conduction_band_meV_per_GPa": {"HSE06": -9, "DD-r²SCAN": -8, "r²SCAN": -10}}, {"transition": "(0/-2)", "notes": ["These charges' lowest forms are different centres, on unlike sites, along unlike axes or with their parts exchanged. So this level and its shifts hold only if the defect can move from one to the other."], "above_the_valence_band_eV": {"HSE06": 4.48, "DD-r²SCAN": 5.15, "r²SCAN": 3.76}, "growth_of_its_distance_from_the_valence_band_meV_per_GPa": {"HSE06": 44, "DD-r²SCAN": 49, "r²SCAN": 44}, "growth_of_its_distance_from_the_conduction_band_meV_per_GPa": {"HSE06": -43, "DD-r²SCAN": -42, "r²SCAN": -39}}], "agreement_of_the_methods": "Each of the defect's volumes and slopes has 3 methods. Of the 15 that aren't close to zero, they agree on every sign, and their range is a median 15% of the largest size. They agree on the order of the charges' volumes.", "series_in_HSE06": {"hydrostatic_pressure": {"volume_change_%": [-1.5, 0.0, 1.5], "pressure_GPa": [3.05, 0.0, -3.16], "band_gap_eV": [5.732, 5.718, 5.723], "charge_+1": {"change_in_formation_energy_meV": [-65, 0, 42], "the_same_at_the_conduction_band_meV": [-51, 0, 47], "mean_distance_from_Nb_to_its_5_nearest_O_Å": [2.0, 2.001, 2.001], "mean_distance_from_Sn_to_its_6_nearest_O_Å": [2.083, 2.087, 2.092]}, "charge_0": {"change_in_formation_energy_meV": [-23, 0, 27], "mean_distance_from_Nb_to_its_5_nearest_O_Å": [2.071, 2.076, 2.082], "mean_distance_from_Sn_to_its_6_nearest_O_Å": [2.1, 2.106, 2.113]}, "charge_-2": {"change_in_formation_energy_meV": [259, 0, -238], "mean_distance_from_Nb_to_its_4_nearest_O_Å": [2.035, 2.042, 2.049], "mean_distance_from_Sn_to_its_3_nearest_O_Å": [2.187, 2.185, 2.187]}, "(+1/0)_between_different_centres_above_the_valence_band_eV": [3.818, 3.777, 3.761], "(0/-2)_between_different_centres_above_the_valence_band_eV": [4.623, 4.482, 4.35]}, "biaxial_strain_on_(0 0 1)": {"strain_%": [-2.0, -1.0, 0.0, 1.0, 2.0], "stress_GPa": [-8.91, -4.41, 0.0, 4.24, 8.28], "volume_change_per_unit_strain": 1.08, "band_gap_eV": [5.882, 5.782, 5.718, 5.67, 5.63], "rise_of_the_valence_top_beyond_its_mean_slope_meV": [-37, -8, 0, -7, -28], "charge_+1": {"change_in_formation_energy_meV": [-371, -167, 0, 135, 240], "the_same_at_the_conduction_band_meV": [-207, -104, 0, 87, 152], "mean_distance_from_Nb_to_its_5_nearest_O_Å": [1.984, 1.993, 2.001, 2.007, 2.013], "mean_distance_from_Sn_to_its_6_nearest_O_Å": [2.065, 2.076, 2.087, 2.099, 2.111]}, "charge_0": {"change_in_formation_energy_meV": [-169, -77, 0, 63, 114], "mean_distance_from_Nb_to_its_5_nearest_O_Å": [2.057, 2.067, 2.076, 2.086, 2.094], "mean_distance_from_Sn_to_its_6_nearest_O_Å": [2.081, 2.093, 2.106, 2.119, 2.133]}, "charge_-2": {"change_in_formation_energy_meV": [513, 268, 0, -272, -541], "mean_distance_from_Nb_to_its_4_nearest_O_Å": [2.03, 2.034, 2.042, 2.049, 2.057], "mean_distance_from_Sn_to_its_3_nearest_O_Å": [2.155, 2.172, 2.185, 2.197, 2.206]}, "(+1/0)_between_different_centres_above_the_valence_band_eV": [3.979, 3.867, 3.777, 3.704, 3.65], "(0/-2)_between_different_centres_above_the_valence_band_eV": [4.823, 4.655, 4.482, 4.315, 4.155]}, "uniaxial_stress_along_[1 0 0]": {"strain_%": [-1.0, 0.0, 1.0], "stress_GPa": [-2.48, 0.0, 2.59], "volume_change_per_unit_strain": 0.49, "band_gap_eV": [5.737, 5.718, 5.7], "charge_+1": {"change_in_formation_energy_meV": [-63, 0, 62], "the_same_at_the_conduction_band_meV": [-44, 0, 44], "mean_distance_from_Nb_to_its_5_nearest_O_Å": [2.0, 2.001, 2.002], "mean_distance_from_Sn_to_its_6_nearest_O_Å": [2.085, 2.087, 2.089]}, "charge_0": {"change_in_formation_energy_meV": [-12, 0, 13], "mean_distance_from_Nb_to_its_5_nearest_O_Å": [2.074, 2.076, 2.079], "mean_distance_from_Sn_to_its_6_nearest_O_Å": [2.105, 2.106, 2.108]}, "charge_-2": {"change_in_formation_energy_meV": [161, 0, -167], "mean_distance_from_Nb_to_its_4_nearest_O_Å": [2.04, 2.042, 2.043], "mean_distance_from_Sn_to_its_3_nearest_O_Å": [2.189, 2.185, 2.183]}, "(+1/0)_between_different_centres_above_the_valence_band_eV": [3.827, 3.777, 3.728], "(0/-2)_between_different_centres_above_the_valence_band_eV": [4.569, 4.482, 4.392]}}, "run_times": ["HSE06 relaxation and search for lower states of the perfect supercell, in the DFT code (144 atoms): 42 s on one H200.", "HSE06 relaxation and search for lower states, in the DFT code, 3 runs (144 atoms): 51 to 57 s each on one H100.", "HSE06 relaxations and searches for lower states under strain of the perfect supercell, in the DFT code, 2 runs (144 atoms): 76 to 92 s each on one H200.", "HSE06 relaxations and searches for lower states under strain of the perfect supercell, in the DFT code (144 atoms): 138 s on one H100.", "HSE06 relaxations and searches for lower states under strain, in the DFT code, 3 runs (144 atoms): 317 to 399 s each on one H100.", "DD-r²SCAN relaxation and search for lower states of the perfect supercell, in the DFT code (144 atoms): 56 s on one H200.", "DD-r²SCAN relaxation and search for lower states, in the DFT code, 3 runs (144 atoms): 64 to 83 s each on one H100.", "r²SCAN relaxation and search for lower states of the perfect supercell, in the DFT code (144 atoms): 178 s on 16 vCPUs (AMD EPYC).", "r²SCAN relaxation and search for lower states, in the DFT code, 3 runs (144 atoms): 306 to 547 s each on 16 vCPUs (AMD EPYC 9755, Intel Xeon Platinum 8488C)."]}